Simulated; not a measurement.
{"property": "nucleation of a metal on a surface: a small cluster, flat against heaped", "metal": "Cu", "atoms": 5, "substrate": "bare tetragonal W₂N(001), of the β-Mo₂N type", "series": ["Cu clusters on bare tetragonal W₂N(001), of the β-Mo₂N type, by the number of atoms", "Clusters of 5 atoms on bare tetragonal W₂N(001), of the β-Mo₂N type, by the metal", "Clusters of 5 Cu atoms, by the substrate"], "slab": "The slab was cut from the bulk crystal, with 4 atomic layers. The lowest 2 are held at the bulk's places. Its cell has 96 atoms. This ordered crystal is a model of the cubic phase, whose N atoms are disordered. So a structure in which the slab's atoms have moved far can count some of that gain as binding.", "method": "Plane-wave PAW DFT, with a dipole correction, a 3×3 k-mesh and 0.15 eV of Gaussian smearing, from which the energies are extrapolated to none. PBEsol (cutoff 510 eV) chose the structures. r²SCAN+rVV10 (510 eV) and RPBE (510 eV) relaxed those again wherever they give a value, with no wider search. All are on r²SCAN+rVV10's lattice. In the DFT code each final energy had a search for lower electronic states with collinear spins, which doesn't try every magnetic order. There is no spin–orbit, zero-point or thermal term, and no vibrations were calculated. The free atom is in each method's lowest state, which needn't be the real atom's.", "search": "The learned potentials PET-MAD-S v1.6.0 and PET-OMat-S v1.0.0 (with D3) and a third one relaxed 470 random, grown and altered starts, and any that split or came within 4.3 Å of its periodic image was dropped. PBEsol at 450 eV on a 2×2 k-mesh shifted off Γ began to relax 19 of their low structures, and went on with 7, of which 2 had the full settings. A potential also chose some of the relaxations' steps, but every structure here ends on DFT's own forces (at most 0.06 eV/Å, or 0.08 in the other relaxed methods).", "definitions": "A cluster is heaped if an atom sits on top of others, or stands over 1.2 Å above one and clearly further from the slab, so an upright one counts. Any other is called flat, and can be tilted, puckered or even three-dimensional. Either may be a saddle. One under which a bond of the slab has parted counts apart, as reacted. Reactions, alloying and defects weren't searched for. But for their difference, the energies are of the lower of flat and heaped, and a positive binding is a gain.", "known_errors": "This method missed our own marks against measurements. In r²SCAN+rVV10, dimers' binding on metals had a median error of 47% (0.09 eV; always guessing the measured median gives 34%), too strong in 6 of 14, with the right sign in 10 of 11 changes over 0.1 eV. Lone atoms' binding, nearly all on metals, had a median error of 26% (0.53 eV; always guessing the measured median gives 15%), too strong in 21 of 26, with the right sign in 48 of 62 changes over 0.1 eV. Whether the flat cluster of six is the lower gave the observed wetting in 50 of 59 pairs, and wrongly said 'wets' in 9 and 'does not wet' in 0, while guessing that metals alone are wetted gets 50. No nitride, silica or passivated face was among these. A search of twice the effort from another seed, on 25 random pairs of this sort, ended over 0.1 eV lower for 8 of 129 structures and as much higher for 1 (by at most 1.2 eV, or 11% of that one's binding against free atoms). It found 6 forms that the first hadn't, and missed 3. With a denser mesh (and a metal one layer thicker) or a wider sheet, the binding per atom of 12 clusters of four against free atoms moved by at most 0.09 eV (2%). Heaped less flat moved by at most 0.11 eV (10% of its mean size), but for one case whose new search missed the lowest heap, by 2.0 eV.", "doubts": ["Some of these results are doubtful; see the notes after them."], "energies_eV": {"binding per atom, against lone adatoms": {"PBEsol": 0.06, "r²SCAN+rVV10": 0.11, "RPBE": 0.09}, "binding of the last atom, against a lone adatom": {"PBEsol": 0.32, "r²SCAN+rVV10": 0.37, "RPBE": 0.36}, "energy per atom over the bulk metal": {"PBEsol": 0.1, "r²SCAN+rVV10": 0.12, "RPBE": 0.05}, "binding per atom, against free atoms": {"PBEsol": 3.98, "r²SCAN+rVV10": 4.01, "RPBE": 2.99}, "binding against two clusters, of 3 and 2 atoms": {"PBEsol": 1.19, "r²SCAN+rVV10": 1.17, "RPBE": 1.1}}, "agreement_on_the_sign": {"binding per atom, against lone adatoms": "all 3 methods agree"}, "changes_of_form": ["In r²SCAN+rVV10 the heaped cluster became flat.", "In RPBE the heaped cluster became flat."], "structures_in_PBEsol": {"surface_cell_ang": [[12.1, 0.0], [0.0, 12.1]], "flat": {"shape": "planar", "raised_atoms": 0, "distances_between_neighbours_ang": [2.81, 2.82, 2.82, 2.82], "each_atom's_nearest_in_the_slab_ang": ["W 2.54, W 2.57, W 2.69, W 2.79", "N 1.99", "W 2.54, W 2.57, W 2.69, W 2.79", "W 2.54, W 2.57, W 2.69, W 2.79", "W 2.54, W 2.57, W 2.69, W 2.79"], "heights_over_the_clean_slab's_highest_atom_but_H_ang": [1.31, 1.58, 1.31, 1.31, 1.31], "largest_move_of_a_slab_atom_but_H_ang": 0.42, "bader_charge_e": -0.96, "atoms'_Hirshfeld_moments_muB": [0.0, 0.0, 0.0, 0.0, 0.0], "moment_of_the_cell_muB": 0.0, "work_function_eV": 4.39, "binding_within_the_cluster_lifted_off_and_frozen_eV": 5.02, "binding_of_that_frozen_cluster_to_the_slab_eV": 14.87, "distance_to_its_periodic_image_ang": 6.5, "atoms_from_its_middle_ang": ["Cu -0.04 2.80 -0.05", "Cu 0.00 0.00 0.21", "Cu -2.80 0.04 -0.05", "Cu 0.04 -2.81 -0.05", "Cu 2.80 -0.04 -0.05"], "nearest_slab_atoms_ang": ["N 0.00 0.00 -1.78", "W 1.58 1.58 -1.57", "W -1.58 -1.58 -1.57", "W 1.49 -1.49 -1.72", "W -1.49 1.49 -1.72", "W 1.48 -4.48 -1.60", "W -1.48 4.48 -1.60", "W -4.48 1.48 -1.60", "W 4.48 -1.48 -1.60", "W -1.46 -4.52 -1.66", "W -4.52 -1.46 -1.66", "W 4.52 1.46 -1.66", "W 1.46 4.52 -1.66", "N 3.08 -3.08 -1.40", "N -3.08 3.08 -1.40", "W 3.07 0.04 -3.39", "W -0.04 -3.07 -3.39", "W 0.04 3.07 -3.39", "W -3.07 -0.04 -3.39"]}, "heaped": {"shape": "three-dimensional", "raised_atoms": 1, "distances_between_neighbours_ang": [2.32, 2.33, 2.38, 2.4, 2.42, 2.43, 2.54, 2.6, 2.71], "each_atom's_nearest_in_the_slab_ang": ["N 2.01", "N 2.01", "W 2.59, W 2.61, W 2.63, W 2.92", "W 4.01", "W 2.55"], "heights_over_the_clean_slab's_highest_atom_but_H_ang": [1.7, 1.73, 1.33, 3.38, 2.35], "largest_move_of_a_slab_atom_but_H_ang": 0.14, "bader_charge_e": -0.19, "atoms'_Hirshfeld_moments_muB": [0.0, 0.0, 0.0, 0.0, 0.0], "moment_of_the_cell_muB": 0.0, "work_function_eV": 4.06, "binding_within_the_cluster_lifted_off_and_frozen_eV": 9.34, "binding_of_that_frozen_cluster_to_the_slab_eV": 7.66, "distance_to_its_periodic_image_ang": 8.3, "atoms_from_its_middle_ang": ["Cu 0.18 1.42 -0.40", "Cu 1.92 -0.66 -0.36", "Cu -0.41 -1.08 -0.77", "Cu 0.26 -0.18 1.28", "Cu -1.95 0.50 0.25"], "nearest_slab_atoms_ang": ["N 2.79 -1.04 -2.13", "N -0.33 2.07 -2.23", "W 1.25 0.55 -2.54", "W -1.89 0.47 -2.30", "W -1.81 -2.50 -2.41", "W 1.13 -2.53 -2.30", "W 1.25 3.57 -2.34", "N -3.40 -1.05 -2.16", "W 4.24 0.55 -2.35", "N -0.32 -4.09 -2.12", "W -0.35 -1.04 -4.11"]}}, "lone_adatom": {"binding_against_the_free_atom_eV": {"PBEsol": 3.91, "r²SCAN+rVV10": 3.9, "RPBE": 2.9}, "in_PBEsol": {"each_atom's_nearest_in_the_slab_ang": ["W 2.59, W 2.59, W 2.62, W 2.62"], "heights_over_the_clean_slab's_highest_atom_but_H_ang": [1.21], "largest_move_of_a_slab_atom_but_H_ang": 0.06, "bader_charge_e": -0.33, "atoms'_Hirshfeld_moments_muB": [0.0], "moment_of_the_cell_muB": 0.0, "work_function_eV": 4.15}}, "free_atom's_unpaired_electrons": {"PBEsol": 1.0, "r²SCAN+rVV10": 1.0, "RPBE": 1.0}, "bulk_metal_cohesive_energy_eV": {"PBEsol": 4.08, "r²SCAN+rVV10": 4.14, "RPBE": 3.04}, "clean_slab_in_PBEsol": {"work_function_eV": 4.0}, "other_runs": "Those of the lone adatom, the clean slab and the other references are in this pair's record of two atoms, and each smaller cluster's in its own.", "notes_on_the_results": {"doubts": ["With 5 Cu, a heaped structure that was about 0.9 eV lower on the rough settings didn't keep that form as it was relaxed further. So the heaped one that is left lies high, and the energies that would rest on it are left out.", "The program questioned the state or energy of the lone adatom in r²SCAN+rVV10 (unconfirmed_state), the flat cluster of 4 in r²SCAN+rVV10 (unconfirmed_state) and the flat cluster in r²SCAN+rVV10 (unconfirmed_state).", "The clean slab is magnetic in r²SCAN+rVV10, which may be an artefact, and the energies there include whatever of that magnetism the metal quenches."]}, "run_times": ["relaxations with a learned potential, and not DFT, 4 runs (101 atoms): 1 to 18 s each on one shared H100.", "search for a cluster's structures on the learned potential PET-MAD-S v1.6.0 (101 atoms): 1,169 s on 8 vCPUs (AMD EPYC).", "search for a cluster's structures on the learned potential PET-OMat-S v1.0.0 (101 atoms): 553 s on 8 vCPUs (AMD EPYC).", "PBEsol points of a first look at a cluster, in the DFT code, 8 runs (101 atoms): 80 to 287 s each on 8 vCPUs (AMD EPYC, Intel Xeon).", "PBEsol points of a first look at a cluster (first steps chosen on PET-MAD-S v1.6.0, corrected to them), in the DFT code, 4 runs (101 atoms): 137 to 324 s each on 8 vCPUs (AMD EPYC, Intel Xeon).", "PBEsol points of a first look at a cluster (first steps chosen on PET-OMat-S v1.0.0, corrected to them), in the DFT code, 7 runs (101 atoms): 118 to 151 s each on 8 vCPUs (AMD EPYC).", "PBEsol points that relax a cluster (first steps chosen on PET-OMat-S v1.0.0, corrected to them), in the DFT code, 4 runs (101 atoms): 67 to 808 s each on 8 vCPUs (AMD EPYC).", "PBEsol points that relax a cluster (first steps chosen on PET-MAD-S v1.6.0, corrected to them), in the DFT code, 3 runs (101 atoms): 548 to 882 s each on 8 vCPUs (AMD EPYC, Intel Xeon).", "PBEsol points that relax a cluster, with the search for lower states (first steps chosen on PET-OMat-S v1.0.0, corrected to them), in the DFT code, 2 runs (101 atoms): 404 to 443 s each on 32 vCPUs (AMD EPYC).", "r²SCAN+rVV10 points that relax a cluster, with the search for lower states (first steps chosen on PET-OMat-S v1.0.0, corrected to them), in the DFT code, 2 runs (101 atoms): 3,943 to 7,211 s each on 32 vCPUs (AMD EPYC, Intel Xeon).", "RPBE points that relax a cluster, with the search for lower states (first steps chosen on PET-OMat-S v1.0.0, corrected to them), in the DFT code, 2 runs (101 atoms): 540 to 2,305 s each on 32 vCPUs (Intel Xeon).", "PBEsol single points of a cluster lifted off its slab, with the search for lower states, in the DFT code, 2 runs (5 atoms): 45 to 51 s each on 8 vCPUs (AMD EPYC, Intel Xeon).", "r²SCAN+rVV10 points that relax a cluster, with the search for lower states, in the DFT code (101 atoms): 7,242 s on 32 vCPUs (AMD EPYC).", "RPBE points that relax a cluster, with the search for lower states, in the DFT code (101 atoms): 665 s on 32 vCPUs (Intel Xeon)."]}